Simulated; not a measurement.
{"series": "Thermal ALD on TaSi₂(10-12) with SiH3Cl", "what_changes": "the metal's precursor", "about": "These values are gathered from the members' own records, and the series may have further members that aren't given here. A pair of members is compared in the methods that have both. The methods disagree on it if two put it in opposite orders, each by more than any stated margin, and it's otherwise too close to tell if one is within that margin. Signs are counted likewise. A percentage is null where the mean size is within the margin. Agreement between methods doesn't show that they're right.", "quantities": [{"quantity": "the lowest temperature at which the film grows, limited or not, in K", "methods_and_checks": ["Our own mean-field simulations of thermal ALD on one face of the film, every 25 °C from 50 to 650 °C, with rate constants from plane-wave DFT: rev-vdW-DF2's structures and vibrations, and each functional's single points. Doses are 10 Pa of the precursor for 2 s and 100 Pa of each co-reactant for 10 s. optB88-vdW is close kin to rev-vdW-DF2, and RPBE has no dispersion, which can give a molecule a false barrier to landing. The model has only the film's own surface and buries free carbon only where a quantity says so, so it can miss the decomposition that ends a real window. It assumes that by-products never return, so that an uphill cycle can run, that a dose of Si or B limits itself, and that just one layer of a compound film can react in a cycle, and mixes freely. It also assumes that H and a co-reactant's own species don't crowd the precursor's, though in DFT's layers they do. Many windows rest on that, so a note gives rev-vdW-DF2's value with shared crowding where it differs. Each cycle has its own list of steps, whose choice can change a carbon-bearing precursor's growth hundreds of times, and decide whether there is any. A full layer can jam, since a step's products need their whole size in it, which can give a false lack of growth. Growth counts as the film's where it's near its composition, the precursor doesn't go on depositing with its residues, and no one foreign solid stays favoured, with over one atom a nm² of its foreign elements on the face, through all the doses (in unlimited growth, the precursor's) of the last cycle, or of most of the last ones where they swing. One usually is after some dose, so a real film may be impure. Growth doesn't count as self-limited where a longer dose of the precursor, or of a co-reactant with Al or Zn, was found to raise the deposit steeply, to several layers. All four functionals put every checked deposition from a halide, a carbonyl or RuO4 too far uphill, by about half of its enthalpy's mean size, so a lack of growth, or etching, may be false even where they agree. This model missed our pass mark against published processes (70% of each outcome right, and temperatures within 50 K, better than guessing their median and 75% in order). So did an earlier version, whose cases guided its changes. It ran at its own doses, on flat faces, and is fitted to no case, but wasn't built blind to any. Growth counted, self-limited or not, at any temperature that the paper tried, unless one foreign solid stayed favoured. The figures are rev-vdW-DF2's. Its new cases are too few for a pass. Of 6 processes that grew the metal, it grew it in 3, but all of those are just old cases with one more dose. In 6 that grew an oxide or a nitride, it grew no metal, but nothing else either. For 7 precursors, its temperatures of decomposition were a mean 219 K from the published ones (42% of the absolute temperature; +162 K with its sign), or 120 K (23%; +40 K) if their carbon can become graphite, against 85 K for guessing their median. Many of the published ones are only upper bounds, and one is disputed. On the old cases, which are no test of the changes, it grew the metal in 19 of the 24 that did (RPBE in 4, and rev-vdW-DF2 in 2 if every adsorbate crowds every other), and wrongly in 3 of the 11 that didn't. It was off by 78 K (16%; +58 K) in 18 lowest reported temperatures of growth, against 47 K for guessing, and by 267 K (50%; +255 K) in 8 of decomposition, or 126 K (24%; +37 K) with graphite, against 86 K. Temperatures outside 50 to 650 °C count as those ends, and without graphite 9 of the 15 precursors didn't decompose below 650 °C. Most of the processes that grew the metal burn the ligands of Ru, Rh or Ir, and none confirms the model's growth from a chloride, or of a silicide or an aluminide. The model also missed our pass mark on published processes for Co, Cu, Ni, Pt, W and four nitrides, with no silicide or aluminide among them. They were listed beforehand, but the model was then changed after runs on closely related cycles, and a few weren't calculated. In rev-vdW-DF2 it grew the metal in 13 of 15 that did (7 if every adsorbate crowds every other, and 4 in RPBE), though two of those were only a Cu precursor's own decomposition. The count stayed at 13 until more of nitrogen's steps were added, which made it 14, but that came after these results had been seen, so the gain is no test. It grew the metal in just 2 of 12 more that had been set aside as poorer tests. It grew a conducting nitride in 2 of 10 that did, and only from 450 °C. Of 28 that gave an oxide, another nitride or nothing, it wrongly grew the conductor in 11 (4 with that crowding), and nothing in 14. With O₂ or O₃ as the only co-reactant, all 12 processes of Co, Cu, Ni and W really gave oxides, but it gave the metal in 7. It was off by a mean 122 K (23% of the absolute temperature; +89 K with its sign) in 11 lowest reported temperatures of growth, most of all on the nitrides, against 79 K for guessing their median. In 11 temperatures of decomposition, many only bounds and none on Cu or Ni, it was off by 264 K (51%; +264 K), or 135 K (26%; +84 K) with graphite, against 66 K. Those figures count as 650 °C the 2 that didn't grow below that, and the 7 that didn't decompose (1 with graphite)."], "members": [{"member": "Ta((CH3)3CN)(N(CH3)2)3", "note": "None up to 923 K in rev-vdW-DF2, r²SCAN+rVV10, optB88-vdW and RPBE. Any metal from the precursor by itself grows at this compound face's rates, though it would soon cover the face, so such growth may be false. The precursor's carbon has no sink in the model's main runs, so any that stays shuts the face, and limits the growth by assumption. A lack of deposition by the precursor alone, or a window's upper end, is therefore no sign that it's stable. In the other limit, if its carbon can also become graphite with no barrier, which may be too easy, the precursor alone still stops up to 650 °C in rev-vdW-DF2. Other residues, or fragments that don't reach bare C, can still shut the face, so that is no sign of stability either. Near or below the simulated amounts of N*, Si* and SiCl*, DFT's layers rebuild the face or react, so their saturation is unsure, and a real face may go on reacting."}, {"member": "Ta(CH3)3Cl2", "note": "None up to 923 K in rev-vdW-DF2, r²SCAN+rVV10, optB88-vdW and RPBE. The precursor's carbon has no sink in the model's main runs, so any that stays shuts the face, and limits the growth by assumption. A lack of deposition by the precursor alone, or a window's upper end, is therefore no sign that it's stable. In the other limit, if its carbon can also become graphite with no barrier, which may be too easy, the precursor alone first goes on depositing at 300 °C in rev-vdW-DF2. Only bare C atoms and chains become graphite, so any other fragments can jam the face, and delay that by over 100 K. Near or below the simulated amounts of Si*, DFT's layers rebuild the face or react, so their saturation is unsure, and a real face may go on reacting."}, {"member": "Ta(CH3O)5", "note": "None up to 923 K in rev-vdW-DF2, r²SCAN+rVV10, optB88-vdW and RPBE. The cycles already deposit from 748 K in rev-vdW-DF2 (solid SiC), 798 K in r²SCAN+rVV10 (solid SiC) and 873 K in optB88-vdW (solid SiO2), and only the favouring of that solid keeps this from counting. How much of it would form wasn't calculated. Any metal from the precursor by itself grows at this compound face's rates, though it would soon cover the face, so such growth may be false. The precursor's carbon has no sink in the model's main runs, so any that stays shuts the face, and limits the growth by assumption. A lack of deposition by the precursor alone, or a window's upper end, is therefore no sign that it's stable. In the other limit, if its carbon can also become graphite with no barrier, which may be too easy, the precursor alone still stops up to 650 °C in rev-vdW-DF2. Other residues, or fragments that don't reach bare C, can still shut the face, so that is no sign of stability either. Growth counts as self-limited at 575 to 650 °C in rev-vdW-DF2, though it's unlimited at a lower temperature. Only thresholds tell the two apart, so it may still rise in step with the dose. Near or below the simulated amounts of O*, Si* and SiCl*, DFT's layers rebuild the face or react, so their saturation is unsure, and a real face may go on reacting."}, {"member": "Ta(N(CH3)2)5", "note": "None up to 923 K in rev-vdW-DF2, r²SCAN+rVV10, optB88-vdW and RPBE. Any metal from the precursor by itself grows at this compound face's rates, though it would soon cover the face, so such growth may be false. The precursor's carbon has no sink in the model's main runs, so any that stays shuts the face, and limits the growth by assumption. A lack of deposition by the precursor alone, or a window's upper end, is therefore no sign that it's stable. In the other limit, if its carbon can also become graphite with no barrier, which may be too easy, the precursor alone still stops up to 650 °C in rev-vdW-DF2. Other residues, or fragments that don't reach bare C, can still shut the face, so that is no sign of stability either. Near or below the simulated amounts of Si* and SiCl*, DFT's layers rebuild the face or react, so their saturation is unsure, and a real face may go on reacting."}, {"member": "TaBr5", "note": "None up to 923 K in RPBE. With shared crowding, none. That rate is an upper bound, and the pressure can be several powers of ten off, so any etching, onset or end of growth there is unsure. Such swings need the model's uniform layer, and may not be real. In rev-vdW-DF2 at 375 to 400 °C a dose converts or removes nearly all of the main solid in the one layer within reach, so with a deeper reach it might go on. Near or below the simulated amounts of Si* and SiCl*, DFT's layers rebuild the face or react, so their saturation is unsure, and a real face may go on reacting.", "rev-vdW-DF2": 498.0, "r²SCAN+rVV10": 623.0, "optB88-vdW": 498.0}, {"member": "TaCl5", "note": "None up to 923 K in r²SCAN+rVV10 and RPBE. With shared crowding, none. In rev-vdW-DF2 at 400 °C a dose converts or removes nearly all of the main solid in the one layer within reach, so with a deeper reach it might go on. Near or below the simulated amounts of Cl* and Si*, DFT's layers rebuild the face or react, so their saturation is unsure, and a real face may go on reacting.", "rev-vdW-DF2": 548.0, "optB88-vdW": 548.0}, {"member": "TaCp(CO)4", "note": "None up to 923 K in rev-vdW-DF2, r²SCAN+rVV10, optB88-vdW and RPBE. The precursor's carbon has no sink in the model's main runs, so any that stays shuts the face, and limits the growth by assumption. A lack of deposition by the precursor alone, or a window's upper end, is therefore no sign that it's stable. In the other limit, if its carbon can also become graphite with no barrier, which may be too easy, the precursor alone still stops up to 650 °C in rev-vdW-DF2. Other residues, or fragments that don't reach bare C, can still shut the face, so that is no sign of stability either. Near or below the simulated amounts of Ta(Cp)*, Si* and SiCl*, DFT's layers rebuild the face or react, so their saturation is unsure, and a real face may go on reacting."}, {"member": "TaF5", "note": "None up to 923 K in RPBE. With shared crowding, none. Near or below the simulated amounts of Si* and SiCl*, DFT's layers rebuild the face or react, so their saturation is unsure, and a real face may go on reacting.", "rev-vdW-DF2": 423.0, "r²SCAN+rVV10": 448.0, "optB88-vdW": 423.0}, {"member": "TaH3Cp2", "note": "None up to 923 K in rev-vdW-DF2, r²SCAN+rVV10, optB88-vdW and RPBE. The cycles already deposit from 923 K in optB88-vdW (solid C), and only the favouring of that solid keeps this from counting. How much of it would form wasn't calculated. The precursor's carbon has no sink in the model's main runs, so any that stays shuts the face, and limits the growth by assumption. A lack of deposition by the precursor alone, or a window's upper end, is therefore no sign that it's stable. In the other limit, if its carbon can also become graphite with no barrier, which may be too easy, the precursor alone still stops up to 650 °C in rev-vdW-DF2. Other residues, or fragments that don't reach bare C, can still shut the face, so that is no sign of stability either. Near or below the simulated amounts of Ta(Cp)*, Si* and SiCl*, DFT's layers rebuild the face or react, so their saturation is unsure, and a real face may go on reacting."}, {"member": "TaI5", "note": "None up to 923 K in rev-vdW-DF2 and r²SCAN+rVV10. With shared crowding, 523 K. Any metal from the precursor by itself grows at this compound face's rates, though it would soon cover the face, so such growth may be false. That rate is an upper bound, and the pressure can be several powers of ten off, so any etching, onset or end of growth there is unsure. In rev-vdW-DF2 TaI5's dose is over 10,000 times its vapour pressure at 50 °C, so it would probably just condense there. The model doesn't let it, so any growth there may be false. Whether the film grows up to 400 °C in rev-vdW-DF2 is reversed if a metal atom can join or leave the film with one halogen, as at a kink. Near or below the simulated amounts of Si* and SiCl*, DFT's layers rebuild the face or react, so their saturation is unsure, and a real face may go on reacting.", "optB88-vdW": 498.0, "RPBE": 623.0}], "agreement": {"margin": 25.0, "all methods but RPBE": {"on_each_member's_sign": {"agree": 3, "disagree": 0}, "on_each_pair's_order": {"agree": 3, "disagree": 0}}, "all methods": {"on_each_member's_sign": {"agree": 4, "disagree": 0}, "on_each_pair's_order": {"agree": 3, "disagree": 0}}, "rev-vdW-DF2 against optB88-vdW": {"on_each_member's_sign": {"agree": 3, "disagree": 0}, "on_each_pair's_order": {"agree": 3, "disagree": 0}, "mean_difference": 0.0, "mean_absolute_difference_as_percent_of_the_mean_size": 0.0, "mean_absolute_difference_in_changes_between_members_as_percent_of_their_mean_size": 0.0}, "r²SCAN+rVV10 against optB88-vdW": {"on_each_member's_sign": {"agree": 2, "disagree": 0}, "on_each_pair's_order": {"agree": 1, "disagree": 0}, "mean_absolute_difference_as_percent_of_the_mean_size": 16.3, "mean_absolute_difference_in_changes_between_members_as_percent_of_their_mean_size": 133.3}}}, {"quantity": "the lowest temperature at which the precursor by itself goes on depositing its metal, or a carbide, nitride, oxide or phosphide of it, in K", "methods_and_checks": ["Our own mean-field simulations of thermal ALD on one face of the film, every 25 °C from 50 to 650 °C, with rate constants from plane-wave DFT: rev-vdW-DF2's structures and vibrations, and each functional's single points. Doses are 10 Pa of the precursor for 2 s and 100 Pa of each co-reactant for 10 s. optB88-vdW is close kin to rev-vdW-DF2, and RPBE has no dispersion, which can give a molecule a false barrier to landing. The model has only the film's own surface and buries free carbon only where a quantity says so, so it can miss the decomposition that ends a real window. It assumes that by-products never return, so that an uphill cycle can run, that a dose of Si or B limits itself, and that just one layer of a compound film can react in a cycle, and mixes freely. It also assumes that H and a co-reactant's own species don't crowd the precursor's, though in DFT's layers they do. Many windows rest on that, so a note gives rev-vdW-DF2's value with shared crowding where it differs. Each cycle has its own list of steps, whose choice can change a carbon-bearing precursor's growth hundreds of times, and decide whether there is any. A full layer can jam, since a step's products need their whole size in it, which can give a false lack of growth. Growth counts as the film's where it's near its composition, the precursor doesn't go on depositing with its residues, and no one foreign solid stays favoured, with over one atom a nm² of its foreign elements on the face, through all the doses (in unlimited growth, the precursor's) of the last cycle, or of most of the last ones where they swing. One usually is after some dose, so a real film may be impure. Growth doesn't count as self-limited where a longer dose of the precursor, or of a co-reactant with Al or Zn, was found to raise the deposit steeply, to several layers. All four functionals put every checked deposition from a halide, a carbonyl or RuO4 too far uphill, by about half of its enthalpy's mean size, so a lack of growth, or etching, may be false even where they agree. This model missed our pass mark against published processes (70% of each outcome right, and temperatures within 50 K, better than guessing their median and 75% in order). So did an earlier version, whose cases guided its changes. It ran at its own doses, on flat faces, and is fitted to no case, but wasn't built blind to any. Growth counted, self-limited or not, at any temperature that the paper tried, unless one foreign solid stayed favoured. The figures are rev-vdW-DF2's. Its new cases are too few for a pass. Of 6 processes that grew the metal, it grew it in 3, but all of those are just old cases with one more dose. In 6 that grew an oxide or a nitride, it grew no metal, but nothing else either. For 7 precursors, its temperatures of decomposition were a mean 219 K from the published ones (42% of the absolute temperature; +162 K with its sign), or 120 K (23%; +40 K) if their carbon can become graphite, against 85 K for guessing their median. Many of the published ones are only upper bounds, and one is disputed. On the old cases, which are no test of the changes, it grew the metal in 19 of the 24 that did (RPBE in 4, and rev-vdW-DF2 in 2 if every adsorbate crowds every other), and wrongly in 3 of the 11 that didn't. It was off by 78 K (16%; +58 K) in 18 lowest reported temperatures of growth, against 47 K for guessing, and by 267 K (50%; +255 K) in 8 of decomposition, or 126 K (24%; +37 K) with graphite, against 86 K. Temperatures outside 50 to 650 °C count as those ends, and without graphite 9 of the 15 precursors didn't decompose below 650 °C. Most of the processes that grew the metal burn the ligands of Ru, Rh or Ir, and none confirms the model's growth from a chloride, or of a silicide or an aluminide. The model also missed our pass mark on published processes for Co, Cu, Ni, Pt, W and four nitrides, with no silicide or aluminide among them. They were listed beforehand, but the model was then changed after runs on closely related cycles, and a few weren't calculated. In rev-vdW-DF2 it grew the metal in 13 of 15 that did (7 if every adsorbate crowds every other, and 4 in RPBE), though two of those were only a Cu precursor's own decomposition. The count stayed at 13 until more of nitrogen's steps were added, which made it 14, but that came after these results had been seen, so the gain is no test. It grew the metal in just 2 of 12 more that had been set aside as poorer tests. It grew a conducting nitride in 2 of 10 that did, and only from 450 °C. Of 28 that gave an oxide, another nitride or nothing, it wrongly grew the conductor in 11 (4 with that crowding), and nothing in 14. With O₂ or O₃ as the only co-reactant, all 12 processes of Co, Cu, Ni and W really gave oxides, but it gave the metal in 7. It was off by a mean 122 K (23% of the absolute temperature; +89 K with its sign) in 11 lowest reported temperatures of growth, most of all on the nitrides, against 79 K for guessing their median. In 11 temperatures of decomposition, many only bounds and none on Cu or Ni, it was off by 264 K (51%; +264 K), or 135 K (26%; +84 K) with graphite, against 66 K. Those figures count as 650 °C the 2 that didn't grow below that, and the 7 that didn't decompose (1 with graphite)."], "members": [{"member": "Ta((CH3)3CN)(N(CH3)2)3", "note": "No temperature can be given in rev-vdW-DF2 and RPBE. Any metal from the precursor by itself grows at this compound face's rates, though it would soon cover the face, so such growth may be false. The precursor's carbon has no sink in the model's main runs, so any that stays shuts the face, and limits the growth by assumption. A lack of deposition by the precursor alone, or a window's upper end, is therefore no sign that it's stable. In the other limit, if its carbon can also become graphite with no barrier, which may be too easy, the precursor alone still stops up to 650 °C in rev-vdW-DF2. Other residues, or fragments that don't reach bare C, can still shut the face, so that is no sign of stability either. Near or below the simulated amounts of N*, DFT's layers rebuild the face or react, so their saturation is unsure, and a real face may go on reacting.", "r²SCAN+rVV10": 823.0, "optB88-vdW": 923.0}, {"member": "Ta(CH3)3Cl2", "note": "No temperature can be given in rev-vdW-DF2, r²SCAN+rVV10, optB88-vdW and RPBE. The precursor's carbon has no sink in the model's main runs, so any that stays shuts the face, and limits the growth by assumption. A lack of deposition by the precursor alone, or a window's upper end, is therefore no sign that it's stable. In the other limit, if its carbon can also become graphite with no barrier, which may be too easy, the precursor alone first goes on depositing at 300 °C in rev-vdW-DF2. Only bare C atoms and chains become graphite, so any other fragments can jam the face, and delay that by over 100 K. "}, {"member": "Ta(CH3O)5", "note": "No temperature can be given in r²SCAN+rVV10, optB88-vdW and RPBE. With shared crowding, none. Any metal from the precursor by itself grows at this compound face's rates, though it would soon cover the face, so such growth may be false. The precursor's carbon has no sink in the model's main runs, so any that stays shuts the face, and limits the growth by assumption. A lack of deposition by the precursor alone, or a window's upper end, is therefore no sign that it's stable. In the other limit, if its carbon can also become graphite with no barrier, which may be too easy, the precursor alone still stops up to 650 °C in rev-vdW-DF2. Other residues, or fragments that don't reach bare C, can still shut the face, so that is no sign of stability either. Near or below the simulated amounts of O*, DFT's layers rebuild the face or react, so their saturation is unsure, and a real face may go on reacting.", "rev-vdW-DF2": 773.0}, {"member": "Ta(N(CH3)2)5", "note": "No temperature can be given in rev-vdW-DF2, optB88-vdW and RPBE. Any metal from the precursor by itself grows at this compound face's rates, though it would soon cover the face, so such growth may be false. The precursor's carbon has no sink in the model's main runs, so any that stays shuts the face, and limits the growth by assumption. A lack of deposition by the precursor alone, or a window's upper end, is therefore no sign that it's stable. In the other limit, if its carbon can also become graphite with no barrier, which may be too easy, the precursor alone still stops up to 650 °C in rev-vdW-DF2. Other residues, or fragments that don't reach bare C, can still shut the face, so that is no sign of stability either.", "r²SCAN+rVV10": 898.0}, {"member": "TaBr5", "note": "None up to 923 K in rev-vdW-DF2, r²SCAN+rVV10, optB88-vdW and RPBE. "}, {"member": "TaCl5", "note": "None up to 923 K in rev-vdW-DF2, r²SCAN+rVV10, optB88-vdW and RPBE. Near or below the simulated amounts of Cl*, DFT's layers rebuild the face or react, so their saturation is unsure, and a real face may go on reacting."}, {"member": "TaCp(CO)4", "note": "No temperature can be given in rev-vdW-DF2, r²SCAN+rVV10, optB88-vdW and RPBE. The precursor's carbon has no sink in the model's main runs, so any that stays shuts the face, and limits the growth by assumption. A lack of deposition by the precursor alone, or a window's upper end, is therefore no sign that it's stable. In the other limit, if its carbon can also become graphite with no barrier, which may be too easy, the precursor alone still stops up to 650 °C in rev-vdW-DF2. Other residues, or fragments that don't reach bare C, can still shut the face, so that is no sign of stability either. Near or below the simulated amounts of Ta(Cp)*, DFT's layers rebuild the face or react, so their saturation is unsure, and a real face may go on reacting."}, {"member": "TaF5", "note": "None up to 923 K in rev-vdW-DF2, r²SCAN+rVV10, optB88-vdW and RPBE. "}, {"member": "TaH3Cp2", "note": "No temperature can be given in rev-vdW-DF2, r²SCAN+rVV10, optB88-vdW and RPBE. The precursor's carbon has no sink in the model's main runs, so any that stays shuts the face, and limits the growth by assumption. A lack of deposition by the precursor alone, or a window's upper end, is therefore no sign that it's stable. In the other limit, if its carbon can also become graphite with no barrier, which may be too easy, the precursor alone still stops up to 650 °C in rev-vdW-DF2. Other residues, or fragments that don't reach bare C, can still shut the face, so that is no sign of stability either. Near or below the simulated amounts of Ta(Cp)*, DFT's layers rebuild the face or react, so their saturation is unsure, and a real face may go on reacting."}, {"member": "TaI5", "note": "None up to 923 K in rev-vdW-DF2, r²SCAN+rVV10 and optB88-vdW. Any metal from the precursor by itself grows at this compound face's rates, though it would soon cover the face, so such growth may be false. That rate is an upper bound, and the pressure can be several powers of ten off, so any etching, onset or end of growth there is unsure. In rev-vdW-DF2 TaI5's dose is over 10,000 times its vapour pressure at 50 °C, so it would probably just condense there. The model doesn't let it, so any growth there may be false.", "RPBE": 773.0}]}, {"quantity": "the lowest temperature at which one dose of the precursor by itself leaves a C atom a nm² in broken ligands, in K", "methods_and_checks": ["Our own mean-field simulations of thermal ALD on one face of the film, every 25 °C from 50 to 650 °C, with rate constants from plane-wave DFT: rev-vdW-DF2's structures and vibrations, and each functional's single points. Doses are 10 Pa of the precursor for 2 s and 100 Pa of each co-reactant for 10 s. optB88-vdW is close kin to rev-vdW-DF2, and RPBE has no dispersion, which can give a molecule a false barrier to landing. The model has only the film's own surface and buries free carbon only where a quantity says so, so it can miss the decomposition that ends a real window. It assumes that by-products never return, so that an uphill cycle can run, that a dose of Si or B limits itself, and that just one layer of a compound film can react in a cycle, and mixes freely. It also assumes that H and a co-reactant's own species don't crowd the precursor's, though in DFT's layers they do. Many windows rest on that, so a note gives rev-vdW-DF2's value with shared crowding where it differs. Each cycle has its own list of steps, whose choice can change a carbon-bearing precursor's growth hundreds of times, and decide whether there is any. A full layer can jam, since a step's products need their whole size in it, which can give a false lack of growth. Growth counts as the film's where it's near its composition, the precursor doesn't go on depositing with its residues, and no one foreign solid stays favoured, with over one atom a nm² of its foreign elements on the face, through all the doses (in unlimited growth, the precursor's) of the last cycle, or of most of the last ones where they swing. One usually is after some dose, so a real film may be impure. Growth doesn't count as self-limited where a longer dose of the precursor, or of a co-reactant with Al or Zn, was found to raise the deposit steeply, to several layers. All four functionals put every checked deposition from a halide, a carbonyl or RuO4 too far uphill, by about half of its enthalpy's mean size, so a lack of growth, or etching, may be false even where they agree. This model missed our pass mark against published processes (70% of each outcome right, and temperatures within 50 K, better than guessing their median and 75% in order). So did an earlier version, whose cases guided its changes. It ran at its own doses, on flat faces, and is fitted to no case, but wasn't built blind to any. Growth counted, self-limited or not, at any temperature that the paper tried, unless one foreign solid stayed favoured. The figures are rev-vdW-DF2's. Its new cases are too few for a pass. Of 6 processes that grew the metal, it grew it in 3, but all of those are just old cases with one more dose. In 6 that grew an oxide or a nitride, it grew no metal, but nothing else either. For 7 precursors, its temperatures of decomposition were a mean 219 K from the published ones (42% of the absolute temperature; +162 K with its sign), or 120 K (23%; +40 K) if their carbon can become graphite, against 85 K for guessing their median. Many of the published ones are only upper bounds, and one is disputed. On the old cases, which are no test of the changes, it grew the metal in 19 of the 24 that did (RPBE in 4, and rev-vdW-DF2 in 2 if every adsorbate crowds every other), and wrongly in 3 of the 11 that didn't. It was off by 78 K (16%; +58 K) in 18 lowest reported temperatures of growth, against 47 K for guessing, and by 267 K (50%; +255 K) in 8 of decomposition, or 126 K (24%; +37 K) with graphite, against 86 K. Temperatures outside 50 to 650 °C count as those ends, and without graphite 9 of the 15 precursors didn't decompose below 650 °C. Most of the processes that grew the metal burn the ligands of Ru, Rh or Ir, and none confirms the model's growth from a chloride, or of a silicide or an aluminide. The model also missed our pass mark on published processes for Co, Cu, Ni, Pt, W and four nitrides, with no silicide or aluminide among them. They were listed beforehand, but the model was then changed after runs on closely related cycles, and a few weren't calculated. In rev-vdW-DF2 it grew the metal in 13 of 15 that did (7 if every adsorbate crowds every other, and 4 in RPBE), though two of those were only a Cu precursor's own decomposition. The count stayed at 13 until more of nitrogen's steps were added, which made it 14, but that came after these results had been seen, so the gain is no test. It grew the metal in just 2 of 12 more that had been set aside as poorer tests. It grew a conducting nitride in 2 of 10 that did, and only from 450 °C. Of 28 that gave an oxide, another nitride or nothing, it wrongly grew the conductor in 11 (4 with that crowding), and nothing in 14. With O₂ or O₃ as the only co-reactant, all 12 processes of Co, Cu, Ni and W really gave oxides, but it gave the metal in 7. It was off by a mean 122 K (23% of the absolute temperature; +89 K with its sign) in 11 lowest reported temperatures of growth, most of all on the nitrides, against 79 K for guessing their median. In 11 temperatures of decomposition, many only bounds and none on Cu or Ni, it was off by 264 K (51%; +264 K), or 135 K (26%; +84 K) with graphite, against 66 K. Those figures count as 650 °C the 2 that didn't grow below that, and the 7 that didn't decompose (1 with graphite)."], "members": [{"member": "Ta((CH3)3CN)(N(CH3)2)3", "note": "None up to 923 K in RPBE. Perhaps lower in rev-vdW-DF2, r²SCAN+rVV10 and optB88-vdW. With shared crowding, 373 K. Any metal from the precursor by itself grows at this compound face's rates, though it would soon cover the face, so such growth may be false. The precursor's carbon has no sink in the model's main runs, so any that stays shuts the face, and limits the growth by assumption. A lack of deposition by the precursor alone, or a window's upper end, is therefore no sign that it's stable. In the other limit, if its carbon can also become graphite with no barrier, which may be too easy, the precursor alone still stops up to 650 °C in rev-vdW-DF2. Other residues, or fragments that don't reach bare C, can still shut the face, so that is no sign of stability either. Near or below the simulated amounts of N*, DFT's layers rebuild the face or react, so their saturation is unsure, and a real face may go on reacting.", "rev-vdW-DF2": 323.0, "r²SCAN+rVV10": 323.0, "optB88-vdW": 323.0}, {"member": "Ta(CH3)3Cl2", "note": "None up to 923 K in RPBE. Perhaps lower in rev-vdW-DF2, r²SCAN+rVV10 and optB88-vdW. The precursor's carbon has no sink in the model's main runs, so any that stays shuts the face, and limits the growth by assumption. A lack of deposition by the precursor alone, or a window's upper end, is therefore no sign that it's stable. In the other limit, if its carbon can also become graphite with no barrier, which may be too easy, the precursor alone first goes on depositing at 300 °C in rev-vdW-DF2. Only bare C atoms and chains become graphite, so any other fragments can jam the face, and delay that by over 100 K. ", "rev-vdW-DF2": 323.0, "r²SCAN+rVV10": 323.0, "optB88-vdW": 323.0}, {"member": "Ta(CH3O)5", "note": "None up to 923 K in RPBE. Perhaps lower in rev-vdW-DF2 and optB88-vdW. With shared crowding, 423 K. Any metal from the precursor by itself grows at this compound face's rates, though it would soon cover the face, so such growth may be false. The precursor's carbon has no sink in the model's main runs, so any that stays shuts the face, and limits the growth by assumption. A lack of deposition by the precursor alone, or a window's upper end, is therefore no sign that it's stable. In the other limit, if its carbon can also become graphite with no barrier, which may be too easy, the precursor alone still stops up to 650 °C in rev-vdW-DF2. Other residues, or fragments that don't reach bare C, can still shut the face, so that is no sign of stability either. Near or below the simulated amounts of O*, DFT's layers rebuild the face or react, so their saturation is unsure, and a real face may go on reacting.", "rev-vdW-DF2": 323.0, "r²SCAN+rVV10": 348.0, "optB88-vdW": 323.0}, {"member": "Ta(N(CH3)2)5", "note": "None up to 923 K in RPBE. Perhaps lower in rev-vdW-DF2 and r²SCAN+rVV10. Any metal from the precursor by itself grows at this compound face's rates, though it would soon cover the face, so such growth may be false. The precursor's carbon has no sink in the model's main runs, so any that stays shuts the face, and limits the growth by assumption. A lack of deposition by the precursor alone, or a window's upper end, is therefore no sign that it's stable. In the other limit, if its carbon can also become graphite with no barrier, which may be too easy, the precursor alone still stops up to 650 °C in rev-vdW-DF2. Other residues, or fragments that don't reach bare C, can still shut the face, so that is no sign of stability either.", "rev-vdW-DF2": 323.0, "r²SCAN+rVV10": 323.0, "optB88-vdW": 348.0}, {"member": "TaCp(CO)4", "note": "None up to 923 K in RPBE. The precursor's carbon has no sink in the model's main runs, so any that stays shuts the face, and limits the growth by assumption. A lack of deposition by the precursor alone, or a window's upper end, is therefore no sign that it's stable. In the other limit, if its carbon can also become graphite with no barrier, which may be too easy, the precursor alone still stops up to 650 °C in rev-vdW-DF2. Other residues, or fragments that don't reach bare C, can still shut the face, so that is no sign of stability either. Near or below the simulated amounts of Ta(Cp)*, DFT's layers rebuild the face or react, so their saturation is unsure, and a real face may go on reacting.", "rev-vdW-DF2": 548.0, "r²SCAN+rVV10": 598.0, "optB88-vdW": 598.0}, {"member": "TaH3Cp2", "note": "None up to 923 K in RPBE. Perhaps lower in rev-vdW-DF2 and r²SCAN+rVV10. With shared crowding, 348 K. The precursor's carbon has no sink in the model's main runs, so any that stays shuts the face, and limits the growth by assumption. A lack of deposition by the precursor alone, or a window's upper end, is therefore no sign that it's stable. In the other limit, if its carbon can also become graphite with no barrier, which may be too easy, the precursor alone still stops up to 650 °C in rev-vdW-DF2. Other residues, or fragments that don't reach bare C, can still shut the face, so that is no sign of stability either. Near or below the simulated amounts of Ta(Cp)*, DFT's layers rebuild the face or react, so their saturation is unsure, and a real face may go on reacting.", "rev-vdW-DF2": 323.0, "r²SCAN+rVV10": 323.0, "optB88-vdW": 348.0}], "agreement": {"margin": 25.0, "all methods": {"on_each_member's_sign": {"agree": 6, "disagree": 0}, "on_each_pair's_order": {"agree": 5, "disagree": 0, "too_close_to_tell": 10}}, "r²SCAN+rVV10 against rev-vdW-DF2": {"on_each_member's_sign": {"agree": 6, "disagree": 0}, "on_each_pair's_order": {"agree": 5, "disagree": 0, "too_close_to_tell": 10}, "mean_difference": 12.5, "mean_absolute_difference_as_percent_of_the_mean_size": 3.5, "mean_absolute_difference_in_changes_between_members_as_percent_of_their_mean_size": 28.9}, "optB88-vdW against rev-vdW-DF2": {"on_each_member's_sign": {"agree": 6, "disagree": 0}, "on_each_pair's_order": {"agree": 5, "disagree": 0, "too_close_to_tell": 10}, "mean_difference": 16.7, "mean_absolute_difference_as_percent_of_the_mean_size": 4.6, "mean_absolute_difference_in_changes_between_members_as_percent_of_their_mean_size": 31.1}}}, {"quantity": "the lowest temperature at which the precursor by itself goes on depositing if its carbon can also become graphite with no barrier, in K", "methods_and_checks": ["Our own mean-field simulations of thermal ALD on one face of the film, every 25 °C from 50 to 650 °C, with rate constants from plane-wave DFT: rev-vdW-DF2's structures and vibrations, and each functional's single points. Doses are 10 Pa of the precursor for 2 s and 100 Pa of each co-reactant for 10 s. optB88-vdW is close kin to rev-vdW-DF2, and RPBE has no dispersion, which can give a molecule a false barrier to landing. The model has only the film's own surface and buries free carbon only where a quantity says so, so it can miss the decomposition that ends a real window. It assumes that by-products never return, so that an uphill cycle can run, that a dose of Si or B limits itself, and that just one layer of a compound film can react in a cycle, and mixes freely. It also assumes that H and a co-reactant's own species don't crowd the precursor's, though in DFT's layers they do. Many windows rest on that, so a note gives rev-vdW-DF2's value with shared crowding where it differs. Each cycle has its own list of steps, whose choice can change a carbon-bearing precursor's growth hundreds of times, and decide whether there is any. A full layer can jam, since a step's products need their whole size in it, which can give a false lack of growth. Growth counts as the film's where it's near its composition, the precursor doesn't go on depositing with its residues, and no one foreign solid stays favoured, with over one atom a nm² of its foreign elements on the face, through all the doses (in unlimited growth, the precursor's) of the last cycle, or of most of the last ones where they swing. One usually is after some dose, so a real film may be impure. Growth doesn't count as self-limited where a longer dose of the precursor, or of a co-reactant with Al or Zn, was found to raise the deposit steeply, to several layers. All four functionals put every checked deposition from a halide, a carbonyl or RuO4 too far uphill, by about half of its enthalpy's mean size, so a lack of growth, or etching, may be false even where they agree. This model missed our pass mark against published processes (70% of each outcome right, and temperatures within 50 K, better than guessing their median and 75% in order). So did an earlier version, whose cases guided its changes. It ran at its own doses, on flat faces, and is fitted to no case, but wasn't built blind to any. Growth counted, self-limited or not, at any temperature that the paper tried, unless one foreign solid stayed favoured. The figures are rev-vdW-DF2's. Its new cases are too few for a pass. Of 6 processes that grew the metal, it grew it in 3, but all of those are just old cases with one more dose. In 6 that grew an oxide or a nitride, it grew no metal, but nothing else either. For 7 precursors, its temperatures of decomposition were a mean 219 K from the published ones (42% of the absolute temperature; +162 K with its sign), or 120 K (23%; +40 K) if their carbon can become graphite, against 85 K for guessing their median. Many of the published ones are only upper bounds, and one is disputed. On the old cases, which are no test of the changes, it grew the metal in 19 of the 24 that did (RPBE in 4, and rev-vdW-DF2 in 2 if every adsorbate crowds every other), and wrongly in 3 of the 11 that didn't. It was off by 78 K (16%; +58 K) in 18 lowest reported temperatures of growth, against 47 K for guessing, and by 267 K (50%; +255 K) in 8 of decomposition, or 126 K (24%; +37 K) with graphite, against 86 K. Temperatures outside 50 to 650 °C count as those ends, and without graphite 9 of the 15 precursors didn't decompose below 650 °C. Most of the processes that grew the metal burn the ligands of Ru, Rh or Ir, and none confirms the model's growth from a chloride, or of a silicide or an aluminide. The model also missed our pass mark on published processes for Co, Cu, Ni, Pt, W and four nitrides, with no silicide or aluminide among them. They were listed beforehand, but the model was then changed after runs on closely related cycles, and a few weren't calculated. In rev-vdW-DF2 it grew the metal in 13 of 15 that did (7 if every adsorbate crowds every other, and 4 in RPBE), though two of those were only a Cu precursor's own decomposition. The count stayed at 13 until more of nitrogen's steps were added, which made it 14, but that came after these results had been seen, so the gain is no test. It grew the metal in just 2 of 12 more that had been set aside as poorer tests. It grew a conducting nitride in 2 of 10 that did, and only from 450 °C. Of 28 that gave an oxide, another nitride or nothing, it wrongly grew the conductor in 11 (4 with that crowding), and nothing in 14. With O₂ or O₃ as the only co-reactant, all 12 processes of Co, Cu, Ni and W really gave oxides, but it gave the metal in 7. It was off by a mean 122 K (23% of the absolute temperature; +89 K with its sign) in 11 lowest reported temperatures of growth, most of all on the nitrides, against 79 K for guessing their median. In 11 temperatures of decomposition, many only bounds and none on Cu or Ni, it was off by 264 K (51%; +264 K), or 135 K (26%; +84 K) with graphite, against 66 K. Those figures count as 650 °C the 2 that didn't grow below that, and the 7 that didn't decompose (1 with graphite)."], "members": [{"member": "Ta((CH3)3CN)(N(CH3)2)3", "note": "No temperature can be given in rev-vdW-DF2 and RPBE. Any metal from the precursor by itself grows at this compound face's rates, though it would soon cover the face, so such growth may be false. The precursor's carbon has no sink in the model's main runs, so any that stays shuts the face, and limits the growth by assumption. A lack of deposition by the precursor alone, or a window's upper end, is therefore no sign that it's stable. In the other limit, if its carbon can also become graphite with no barrier, which may be too easy, the precursor alone still stops up to 650 °C in rev-vdW-DF2. Other residues, or fragments that don't reach bare C, can still shut the face, so that is no sign of stability either. Near or below the simulated amounts of N*, DFT's layers rebuild the face or react, so their saturation is unsure, and a real face may go on reacting.", "r²SCAN+rVV10": 648.0, "optB88-vdW": 573.0}, {"member": "Ta(CH3)3Cl2", "note": "No temperature can be given in RPBE. The precursor's carbon has no sink in the model's main runs, so any that stays shuts the face, and limits the growth by assumption. A lack of deposition by the precursor alone, or a window's upper end, is therefore no sign that it's stable. In the other limit, if its carbon can also become graphite with no barrier, which may be too easy, the precursor alone first goes on depositing at 300 °C in rev-vdW-DF2. Only bare C atoms and chains become graphite, so any other fragments can jam the face, and delay that by over 100 K. ", "rev-vdW-DF2": 573.0, "r²SCAN+rVV10": 823.0, "optB88-vdW": 598.0}, {"member": "Ta(CH3O)5", "note": "No temperature can be given in rev-vdW-DF2, r²SCAN+rVV10, optB88-vdW and RPBE. Any metal from the precursor by itself grows at this compound face's rates, though it would soon cover the face, so such growth may be false. The precursor's carbon has no sink in the model's main runs, so any that stays shuts the face, and limits the growth by assumption. A lack of deposition by the precursor alone, or a window's upper end, is therefore no sign that it's stable. In the other limit, if its carbon can also become graphite with no barrier, which may be too easy, the precursor alone still stops up to 650 °C in rev-vdW-DF2. Other residues, or fragments that don't reach bare C, can still shut the face, so that is no sign of stability either. Near or below the simulated amounts of O*, DFT's layers rebuild the face or react, so their saturation is unsure, and a real face may go on reacting."}, {"member": "Ta(N(CH3)2)5", "note": "No temperature can be given in rev-vdW-DF2, optB88-vdW and RPBE. Any metal from the precursor by itself grows at this compound face's rates, though it would soon cover the face, so such growth may be false. The precursor's carbon has no sink in the model's main runs, so any that stays shuts the face, and limits the growth by assumption. A lack of deposition by the precursor alone, or a window's upper end, is therefore no sign that it's stable. In the other limit, if its carbon can also become graphite with no barrier, which may be too easy, the precursor alone still stops up to 650 °C in rev-vdW-DF2. Other residues, or fragments that don't reach bare C, can still shut the face, so that is no sign of stability either.", "r²SCAN+rVV10": 898.0}, {"member": "TaCp(CO)4", "note": "No temperature can be given in rev-vdW-DF2, r²SCAN+rVV10, optB88-vdW and RPBE. The precursor's carbon has no sink in the model's main runs, so any that stays shuts the face, and limits the growth by assumption. A lack of deposition by the precursor alone, or a window's upper end, is therefore no sign that it's stable. In the other limit, if its carbon can also become graphite with no barrier, which may be too easy, the precursor alone still stops up to 650 °C in rev-vdW-DF2. Other residues, or fragments that don't reach bare C, can still shut the face, so that is no sign of stability either. Near or below the simulated amounts of Ta(Cp)*, DFT's layers rebuild the face or react, so their saturation is unsure, and a real face may go on reacting."}, {"member": "TaH3Cp2", "note": "No temperature can be given in rev-vdW-DF2, r²SCAN+rVV10, optB88-vdW and RPBE. The precursor's carbon has no sink in the model's main runs, so any that stays shuts the face, and limits the growth by assumption. A lack of deposition by the precursor alone, or a window's upper end, is therefore no sign that it's stable. In the other limit, if its carbon can also become graphite with no barrier, which may be too easy, the precursor alone still stops up to 650 °C in rev-vdW-DF2. Other residues, or fragments that don't reach bare C, can still shut the face, so that is no sign of stability either. Near or below the simulated amounts of Ta(Cp)*, DFT's layers rebuild the face or react, so their saturation is unsure, and a real face may go on reacting."}], "agreement": {"margin": 25.0, "all methods": {"on_each_member's_sign": {"agree": 2, "disagree": 0}, "on_each_pair's_order": {"agree": 0, "disagree": 0, "too_close_to_tell": 1}}, "optB88-vdW against r²SCAN+rVV10": {"on_each_member's_sign": {"agree": 2, "disagree": 0}, "on_each_pair's_order": {"agree": 0, "disagree": 0, "too_close_to_tell": 1}, "mean_absolute_difference_as_percent_of_the_mean_size": 20.4, "mean_absolute_difference_in_changes_between_members_as_percent_of_their_mean_size": 85.7}}}, {"quantity": "the width of the film's window of self-limited growth up to 400 °C, in K (25 for each temperature in it)", "methods_and_checks": ["Our own mean-field simulations of thermal ALD on one face of the film, every 25 °C from 50 to 650 °C, with rate constants from plane-wave DFT: rev-vdW-DF2's structures and vibrations, and each functional's single points. Doses are 10 Pa of the precursor for 2 s and 100 Pa of each co-reactant for 10 s. optB88-vdW is close kin to rev-vdW-DF2, and RPBE has no dispersion, which can give a molecule a false barrier to landing. The model has only the film's own surface and buries free carbon only where a quantity says so, so it can miss the decomposition that ends a real window. It assumes that by-products never return, so that an uphill cycle can run, that a dose of Si or B limits itself, and that just one layer of a compound film can react in a cycle, and mixes freely. It also assumes that H and a co-reactant's own species don't crowd the precursor's, though in DFT's layers they do. Many windows rest on that, so a note gives rev-vdW-DF2's value with shared crowding where it differs. Each cycle has its own list of steps, whose choice can change a carbon-bearing precursor's growth hundreds of times, and decide whether there is any. A full layer can jam, since a step's products need their whole size in it, which can give a false lack of growth. Growth counts as the film's where it's near its composition, the precursor doesn't go on depositing with its residues, and no one foreign solid stays favoured, with over one atom a nm² of its foreign elements on the face, through all the doses (in unlimited growth, the precursor's) of the last cycle, or of most of the last ones where they swing. One usually is after some dose, so a real film may be impure. Growth doesn't count as self-limited where a longer dose of the precursor, or of a co-reactant with Al or Zn, was found to raise the deposit steeply, to several layers. All four functionals put every checked deposition from a halide, a carbonyl or RuO4 too far uphill, by about half of its enthalpy's mean size, so a lack of growth, or etching, may be false even where they agree. This model missed our pass mark against published processes (70% of each outcome right, and temperatures within 50 K, better than guessing their median and 75% in order). So did an earlier version, whose cases guided its changes. It ran at its own doses, on flat faces, and is fitted to no case, but wasn't built blind to any. Growth counted, self-limited or not, at any temperature that the paper tried, unless one foreign solid stayed favoured. The figures are rev-vdW-DF2's. Its new cases are too few for a pass. Of 6 processes that grew the metal, it grew it in 3, but all of those are just old cases with one more dose. In 6 that grew an oxide or a nitride, it grew no metal, but nothing else either. For 7 precursors, its temperatures of decomposition were a mean 219 K from the published ones (42% of the absolute temperature; +162 K with its sign), or 120 K (23%; +40 K) if their carbon can become graphite, against 85 K for guessing their median. Many of the published ones are only upper bounds, and one is disputed. On the old cases, which are no test of the changes, it grew the metal in 19 of the 24 that did (RPBE in 4, and rev-vdW-DF2 in 2 if every adsorbate crowds every other), and wrongly in 3 of the 11 that didn't. It was off by 78 K (16%; +58 K) in 18 lowest reported temperatures of growth, against 47 K for guessing, and by 267 K (50%; +255 K) in 8 of decomposition, or 126 K (24%; +37 K) with graphite, against 86 K. Temperatures outside 50 to 650 °C count as those ends, and without graphite 9 of the 15 precursors didn't decompose below 650 °C. Most of the processes that grew the metal burn the ligands of Ru, Rh or Ir, and none confirms the model's growth from a chloride, or of a silicide or an aluminide. The model also missed our pass mark on published processes for Co, Cu, Ni, Pt, W and four nitrides, with no silicide or aluminide among them. They were listed beforehand, but the model was then changed after runs on closely related cycles, and a few weren't calculated. In rev-vdW-DF2 it grew the metal in 13 of 15 that did (7 if every adsorbate crowds every other, and 4 in RPBE), though two of those were only a Cu precursor's own decomposition. The count stayed at 13 until more of nitrogen's steps were added, which made it 14, but that came after these results had been seen, so the gain is no test. It grew the metal in just 2 of 12 more that had been set aside as poorer tests. It grew a conducting nitride in 2 of 10 that did, and only from 450 °C. Of 28 that gave an oxide, another nitride or nothing, it wrongly grew the conductor in 11 (4 with that crowding), and nothing in 14. With O₂ or O₃ as the only co-reactant, all 12 processes of Co, Cu, Ni and W really gave oxides, but it gave the metal in 7. It was off by a mean 122 K (23% of the absolute temperature; +89 K with its sign) in 11 lowest reported temperatures of growth, most of all on the nitrides, against 79 K for guessing their median. In 11 temperatures of decomposition, many only bounds and none on Cu or Ni, it was off by 264 K (51%; +264 K), or 135 K (26%; +84 K) with graphite, against 66 K. Those figures count as 650 °C the 2 that didn't grow below that, and the 7 that didn't decompose (1 with graphite)."], "members": [{"member": "Ta((CH3)3CN)(N(CH3)2)3", "note": "Any metal from the precursor by itself grows at this compound face's rates, though it would soon cover the face, so such growth may be false. The precursor's carbon has no sink in the model's main runs, so any that stays shuts the face, and limits the growth by assumption. A lack of deposition by the precursor alone, or a window's upper end, is therefore no sign that it's stable. In the other limit, if its carbon can also become graphite with no barrier, which may be too easy, the precursor alone still stops up to 650 °C in rev-vdW-DF2. Other residues, or fragments that don't reach bare C, can still shut the face, so that is no sign of stability either. Near or below the simulated amounts of N*, Si* and SiCl*, DFT's layers rebuild the face or react, so their saturation is unsure, and a real face may go on reacting.", "rev-vdW-DF2": 0.0, "r²SCAN+rVV10": 0.0, "optB88-vdW": 0.0, "RPBE": 0.0}, {"member": "Ta(CH3)3Cl2", "note": "The precursor's carbon has no sink in the model's main runs, so any that stays shuts the face, and limits the growth by assumption. A lack of deposition by the precursor alone, or a window's upper end, is therefore no sign that it's stable. In the other limit, if its carbon can also become graphite with no barrier, which may be too easy, the precursor alone first goes on depositing at 300 °C in rev-vdW-DF2. Only bare C atoms and chains become graphite, so any other fragments can jam the face, and delay that by over 100 K. Near or below the simulated amounts of Si*, DFT's layers rebuild the face or react, so their saturation is unsure, and a real face may go on reacting.", "rev-vdW-DF2": 0.0, "r²SCAN+rVV10": 0.0, "optB88-vdW": 0.0, "RPBE": 0.0}, {"member": "Ta(CH3O)5", "note": "Any metal from the precursor by itself grows at this compound face's rates, though it would soon cover the face, so such growth may be false. The precursor's carbon has no sink in the model's main runs, so any that stays shuts the face, and limits the growth by assumption. A lack of deposition by the precursor alone, or a window's upper end, is therefore no sign that it's stable. In the other limit, if its carbon can also become graphite with no barrier, which may be too easy, the precursor alone still stops up to 650 °C in rev-vdW-DF2. Other residues, or fragments that don't reach bare C, can still shut the face, so that is no sign of stability either. Growth counts as self-limited at 575 to 650 °C in rev-vdW-DF2, though it's unlimited at a lower temperature. Only thresholds tell the two apart, so it may still rise in step with the dose. Near or below the simulated amounts of O*, Si* and SiCl*, DFT's layers rebuild the face or react, so their saturation is unsure, and a real face may go on reacting.", "rev-vdW-DF2": 0.0, "r²SCAN+rVV10": 0.0, "optB88-vdW": 0.0, "RPBE": 0.0}, {"member": "Ta(N(CH3)2)5", "note": "Any metal from the precursor by itself grows at this compound face's rates, though it would soon cover the face, so such growth may be false. The precursor's carbon has no sink in the model's main runs, so any that stays shuts the face, and limits the growth by assumption. A lack of deposition by the precursor alone, or a window's upper end, is therefore no sign that it's stable. In the other limit, if its carbon can also become graphite with no barrier, which may be too easy, the precursor alone still stops up to 650 °C in rev-vdW-DF2. Other residues, or fragments that don't reach bare C, can still shut the face, so that is no sign of stability either. Near or below the simulated amounts of Si* and SiCl*, DFT's layers rebuild the face or react, so their saturation is unsure, and a real face may go on reacting.", "rev-vdW-DF2": 0.0, "r²SCAN+rVV10": 0.0, "optB88-vdW": 0.0, "RPBE": 0.0}, {"member": "TaBr5", "note": "With shared crowding, 0 K. That rate is an upper bound, and the pressure can be several powers of ten off, so any etching, onset or end of growth there is unsure. Such swings need the model's uniform layer, and may not be real. In rev-vdW-DF2 at 375 to 400 °C a dose converts or removes nearly all of the main solid in the one layer within reach, so with a deeper reach it might go on. Near or below the simulated amounts of Si* and SiCl*, DFT's layers rebuild the face or react, so their saturation is unsure, and a real face may go on reacting.", "RPBE": 0.0}, {"member": "TaCl5", "note": "With shared crowding, 0 K. In rev-vdW-DF2 at 400 °C a dose converts or removes nearly all of the main solid in the one layer within reach, so with a deeper reach it might go on. Near or below the simulated amounts of Cl* and Si*, DFT's layers rebuild the face or react, so their saturation is unsure, and a real face may go on reacting.", "r²SCAN+rVV10": 0.0, "RPBE": 0.0}, {"member": "TaCp(CO)4", "note": "The precursor's carbon has no sink in the model's main runs, so any that stays shuts the face, and limits the growth by assumption. A lack of deposition by the precursor alone, or a window's upper end, is therefore no sign that it's stable. In the other limit, if its carbon can also become graphite with no barrier, which may be too easy, the precursor alone still stops up to 650 °C in rev-vdW-DF2. Other residues, or fragments that don't reach bare C, can still shut the face, so that is no sign of stability either. Near or below the simulated amounts of Ta(Cp)*, Si* and SiCl*, DFT's layers rebuild the face or react, so their saturation is unsure, and a real face may go on reacting.", "rev-vdW-DF2": 0.0, "r²SCAN+rVV10": 0.0, "optB88-vdW": 0.0, "RPBE": 0.0}, {"member": "TaF5", "note": "With shared crowding, 0 K. Near or below the simulated amounts of Si* and SiCl*, DFT's layers rebuild the face or react, so their saturation is unsure, and a real face may go on reacting.", "RPBE": 0.0}, {"member": "TaH3Cp2", "note": "The precursor's carbon has no sink in the model's main runs, so any that stays shuts the face, and limits the growth by assumption. A lack of deposition by the precursor alone, or a window's upper end, is therefore no sign that it's stable. In the other limit, if its carbon can also become graphite with no barrier, which may be too easy, the precursor alone still stops up to 650 °C in rev-vdW-DF2. Other residues, or fragments that don't reach bare C, can still shut the face, so that is no sign of stability either. Near or below the simulated amounts of Ta(Cp)*, Si* and SiCl*, DFT's layers rebuild the face or react, so their saturation is unsure, and a real face may go on reacting.", "rev-vdW-DF2": 0.0, "r²SCAN+rVV10": 0.0, "optB88-vdW": 0.0, "RPBE": 0.0}, {"member": "TaI5", "note": "With shared crowding, 75 K. Any metal from the precursor by itself grows at this compound face's rates, though it would soon cover the face, so such growth may be false. That rate is an upper bound, and the pressure can be several powers of ten off, so any etching, onset or end of growth there is unsure. In rev-vdW-DF2 TaI5's dose is over 10,000 times its vapour pressure at 50 °C, so it would probably just condense there. The model doesn't let it, so any growth there may be false. Whether the film grows up to 400 °C in rev-vdW-DF2 is reversed if a metal atom can join or leave the film with one halogen, as at a kink. Near or below the simulated amounts of Si* and SiCl*, DFT's layers rebuild the face or react, so their saturation is unsure, and a real face may go on reacting.", "rev-vdW-DF2": 0.0, "r²SCAN+rVV10": 0.0}]}]}